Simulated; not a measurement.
{"film": "amorphous In–Ga–Zn oxide (In:Ga:Zn = 5:1:6)", "defect": "an oxygen vacancy", "series": "Oxygen vacancies in amorphous In–Ga–Zn oxide (In:Ga:Zn = 5:1:6), from site to site", "method": "Plane-wave PAW DFT in our DFT code, at the one k-point (¼, ¼, ¼) and at the film's own fixed lattice. r²SCAN found the structures, with the middle of a smooth cutoff at 330 eV in the searches and then at 540 eV. HSE06, DD-PBE0 and HISS are single points at those structures, at 510 eV. DD-PBE0 has 1/ε∞ = 0.256 of exact exchange, by the film's calculated ε∞, and HISS is a double range-separated hybrid. An even number of electrons was relaxed without spin, and then tested for a lower magnetic state in r²SCAN, but in the hybrids only at saddles with a narrow gap. \"HSE06, relaxed\" is no single point, but has each structure converged again in HSE06. At each charge DFT relaxed starting structures about the site, and for a full shell that stayed there a learned potential proposed more. The lowest form at the site was taken, which needn't be the lowest in the cell. Where hops were searched, it then settled, step by step, into any lower minimum that it reaches with its electrons kept, either over less than 0.2 eV or, if that minimum is no hop away, by a way no higher than its lowest hop. Values are for the settled form unless they say otherwise. A vacancy lies at that O site of the perfect film which is left over when all O are matched to those by the least movement, so it can move while trapped electrons stay on some of the same metals. An ionised one often settles at another site, and its main level then includes that move. Annealing, which wasn't done, would let an ionised one find lower sites and the glass close up further about it, and so raise its levels. A hop moves an O or H by over 1.5 Å to another site, or changes what an H is bonded to. It keeps any trapped electrons at every minimum and saddle on its way, and in r²SCAN has a barrier back of at least 0.15 eV. Its barrier is r²SCAN's highest saddle over the start, with no zero-point energy or correction for images. Where it has several, those within 0.1 eV of that one were tested too, and some lower ones, as where its prefactor is large. Its rate adds the waiting time over any of them that lengthens the wait by a quarter or more in some method. An untested one may still be the slowest. A rate is along that one way, and counts no time in any minimum but the start. A hop's end may fall further. A single hop may be undone, so these aren't the activation energies of diffusion. Climbing-image nudged elastic bands (NEBs) ran towards the likeliest neighbouring minima. A saddle was sought at each hump, and any that converged was relaxed down both sides, until saddles, or NEBs with no hump, joined the two ends, or a few rounds had run. The lowest hops found are given, with each sort of end in turn. Rates are from harmonic transition-state theory with quantum modes and no thermal expansion, times Skodje and Truhlar's tunnelling factor for a parabolic barrier. A prefactor is one saddle's rate divided by exp(−barrier/kT), so it includes the zero-point energy, which the barrier leaves out. Every method's rate has r²SCAN's prefactor, in which any other mode within 15 cm⁻¹ of zero counts as 15. The modes are the whole cell's, at the lower cutoff. Structures and charges are r²SCAN's. In, Ga and Zn count as bonded to O within 2.65, 2.35 and 2.5 Å, and to H within 2.45, 2.2 and 2.25. A bond to O is broken or made if it passes that by 0.15 Å on both sides. Coordinates are in Å from the O, the vacant site, the H or the middle of two H.", "film's_making": "The film is modelled by 7 cubic, periodic and stoichiometric cells of 162 atoms, with no surface and no hydrogen of their own. A learned potential cooled each from a melt, at 10 K/ps from 1,900 to 700 K, at no pressure. 1 more of this film's cells was dropped for beginning to crystallise. r²SCAN relaxed the cells to zero pressure, though a cube keeps a shear stress of about 1 GPa, and aged them: it put a vacancy (neutral, and +2) or a proton at each O, or a hydride beside each metal atom, relaxed, undid that and relaxed again, and kept any form that was over 0.04 eV lower with no O–O or metal–metal bond. A wider search can still find lower ones. A sputtered or ALD film isn't made so, and its structure may differ.", "known_errors": "At 34 sites r²SCAN's search was repeated with twice the effort and another seed. Of their 50 lowest barriers, 37 stayed within 0.05 eV. The rest moved by a median of 24%, and three several-fold, mostly as the defect began in another form. At the full cutoff and with opposite finite differences, 12 hops' r²SCAN prefactors moved by 0.08 of a decade (root mean square; 20%), but the harmonic approximation itself wasn't tested. Converged again in cells eight times as large, in r²SCAN at the lower cutoff, 61 barriers moved by 0.10 eV (root mean square; 12% of their mean), and most where the defect rearranges the film widely. Nine more had saddles whose filled level lay over r²SCAN's conduction edge or within 0.3 eV of it, and at least four of those ionised. Even with their electrons kept at the defect, the nine fell by 25% on average (17% in HSE06 at those structures), and two by over 75%. At the same structures, 31 r²SCAN barriers differed in VASP by 0.05 eV (root mean square; 6%). Against the RPA at the same structures, 36 barriers of defects with H were on average 12% lower in r²SCAN, and 7 to 8% in HSE06 and DD-PBE0, while HISS's scattered by 12%. For 24 of bare vacancies, the root mean square difference was 5% in HSE06 and DD-PBE0, 10% in r²SCAN and 14% in HISS. ", "lab_check": "We found no measured barrier or rate that is known to be this defect's, so these values are unchecked. Models of films' anneals and transistors' drift that were built on like calculations have missed their tests against measurements.", "cell": {"atoms": "In30 Ga6 Zn36 O90", "side_Å": 12.76, "film's_density_g/cm³": 6.14}, "site": "cell 2, site 109 (InGaZn2), an O that was chosen at random, apart from its cell's others", "charges": [{"charge": "+2", "start": {"vacant_O_site_in_the_perfect_film": {"its_metals_(and_how_many_O_each_has)": "Ga at 1.90 Å (4 O), Zn at 1.97 Å (4 O), In at 2.11 Å (6 O), Zn at 2.12 Å (4 O)", "Bader_charge_e": -1.31, "electron's_potential_energy_over_the_mean_at_O_eV": -0.26}}, "search": "11 relaxations at neighbouring places, 33 NEBs and 34 saddles", "hops": [{"hop": "the vacancy moves", "saddles_on_the_way": 3, "film's_change": {"furthest_move": "O by 3.23 Å", "move_over_0.5_Å": "9 O, 3 Zn and 3 In", "bonds_broken": "5 In–O, 1 Ga–O and 7 Zn–O", "bonds_made": "4 In–O, 1 Ga–O and 7 Zn–O"}, "saddle": {"its_unstable_mode_moves_most": "O", "moving_O's_metals": "Ga at 1.84 Å (4 O), Zn at 1.99 Å (4 O), In at 2.11 Å (6 O)", "atoms_within_3.5_Å_of_the_moving_O_xyz": "O 0.00 0.00 0.00; Ga -1.75 0.54 0.18; Zn 0.44 1.08 -1.61; In 1.89 -0.84 0.41; O -2.11 -0.28 -1.44; O 1.98 -0.10 -1.65; Zn -1.21 -1.92 -1.52; O -2.19 -0.02 1.83; O 1.89 0.87 2.00; O 0.75 2.88 -0.83; Zn 1.84 2.50 0.88; O -2.44 2.36 -0.04", "imaginary_wavenumber_cm⁻¹": 86}, "end": {"metals_about_the_emptied_site": "In2Zn2"}, "end_over_the_start_eV": {"r²SCAN": -1.26, "HSE06": -1.39, "DD-PBE0": -1.4, "HISS": -1.48}, "barrier_eV": {"r²SCAN": 0.72, "HSE06": 0.79, "DD-PBE0": 0.79, "HISS": 0.89}, "barrier's_range_across_methods": {"eV": 0.17, "percent_of_their_mean": 21}, "zero-point_change_eV": -0.02, "other_saddles_that_slow_it": [{"over_r²SCAN's_highest_eV": {"r²SCAN": -0.05, "HSE06": -0.02, "DD-PBE0": -0.02, "HISS": 0.05}, "imaginary_wavenumber_cm⁻¹": 84, "zero-point_change_eV": -0.04, "prefactor_THz": {"100 °C": 90.0, "250 °C": 81.0, "400 °C": 77.0}}], "rates": {"100 °C": {"prefactor_THz": 18.0, "log10_of_the_rate_per_second": {"r²SCAN": 3.5, "HSE06": 2.5, "DD-PBE0": 2.5, "HISS": 1.0}, "range_in_decades": 2.5}, "250 °C": {"prefactor_THz": 18.0, "log10_of_the_rate_per_second": {"r²SCAN": 6.3, "HSE06": 5.6, "DD-PBE0": 5.5, "HISS": 4.5}, "range_in_decades": 1.8}, "400 °C": {"prefactor_THz": 18.0, "log10_of_the_rate_per_second": {"r²SCAN": 7.8, "HSE06": 7.3, "DD-PBE0": 7.2, "HISS": 6.4}, "range_in_decades": 1.4}}, "notes": ["Its rates count the other saddle given too, while the barrier and the prefactor beside them are those of r²SCAN's highest alone. A height over it is from single points at both saddles, as the search left them, with spin tested only at a narrow gap."]}, {"hop": "the vacancy moves", "saddles_on_the_way": 4, "film's_change": {"furthest_move": "O by 2.57 Å", "move_over_0.5_Å": "5 O, 4 Zn, 1 Ga and 3 In", "bonds_broken": "4 In–O, 1 Ga–O and 7 Zn–O", "bonds_made": "4 In–O and 7 Zn–O"}, "saddle": {"its_unstable_mode_moves_most": "O", "moving_O's_metals": "Ga at 1.87 Å (4 O), Zn at 1.89 Å (3 O)", "atoms_within_3.5_Å_of_the_moving_O_xyz": "O 0.00 0.00 0.00; Ga -0.15 1.74 -0.67; Zn 1.24 -0.92 1.10; Zn 0.32 -0.82 -2.38; O 0.20 1.17 -2.41; Zn -2.52 0.88 0.94; O 0.76 2.79 0.55; O -2.79 0.86 -1.09; O 1.14 -2.85 1.04; O 1.91 -0.03 2.77; O -3.06 -0.94 1.02; Zn -3.01 -1.24 -0.98; O -1.82 -1.25 -2.65", "imaginary_wavenumber_cm⁻¹": 116}, "end": {"metals_about_the_emptied_site": "InGaZn"}, "end_over_the_start_eV": {"r²SCAN": 0.04, "HSE06": 0.08, "DD-PBE0": 0.09, "HISS": 0.11}, "barrier_eV": {"r²SCAN": 0.74, "HSE06": 0.89, "DD-PBE0": 0.9, "HISS": 1.16}, "barrier's_range_across_methods": {"eV": 0.41, "percent_of_their_mean": 45}, "zero-point_change_eV": -0.08, "rates": {"100 °C": {"prefactor_THz": 380.0, "log10_of_the_rate_per_second": {"r²SCAN": 4.6, "HSE06": 2.6, "DD-PBE0": 2.4, "HISS": -1.0}, "range_in_decades": 5.6}, "250 °C": {"prefactor_THz": 290.0, "log10_of_the_rate_per_second": {"r²SCAN": 7.3, "HSE06": 5.9, "DD-PBE0": 5.8, "HISS": 3.3}, "range_in_decades": 4.0}, "400 °C": {"prefactor_THz": 260.0, "log10_of_the_rate_per_second": {"r²SCAN": 8.9, "HSE06": 7.8, "DD-PBE0": 7.6, "HISS": 5.8}, "range_in_decades": 3.1}}, "notes": ["At the end, relaxing in HSE06 led to another structure, with a move of 1.0 Å, so that has no value."]}, {"hop": "the vacancy moves", "saddles_on_the_way": 2, "film's_change": {"furthest_move": "O by 2.33 Å", "move_over_0.5_Å": "4 O, 3 Zn and 2 In", "bonds_broken": "3 In–O and 3 Zn–O", "bonds_made": "4 In–O and 1 Zn–O"}, "saddle": {"its_unstable_mode_moves_most": "O", "moving_O's_metals": "Zn at 1.83 Å (3 O), Zn at 1.86 Å (4 O)", "atoms_within_3.5_Å_of_the_moving_O_xyz": "O 0.00 0.00 0.00; Zn 0.33 -1.41 -1.12; Zn 1.18 0.25 1.41; O 2.89 -0.02 0.45; O -1.35 2.78 0.15; O -0.50 -1.21 -2.83; Zn -0.74 0.72 -3.00; O 1.46 -1.81 2.27; Zn -0.64 0.93 3.13; In 2.76 1.58 -0.99; O 1.83 -2.58 -1.09; O -1.57 -0.84 2.85; Zn 2.53 -2.17 0.70; O 1.31 1.54 2.85", "imaginary_wavenumber_cm⁻¹": 108}, "end": {"metals_about_the_emptied_site": "InZn3"}, "end_over_the_start_eV": {"r²SCAN": 0.06, "HSE06": 0.02, "DD-PBE0": 0.02, "HISS": -0.01}, "barrier_eV": {"r²SCAN": 0.8, "HSE06": 0.86, "DD-PBE0": 0.87, "HISS": 0.97}, "barrier's_range_across_methods": {"eV": 0.17, "percent_of_their_mean": 19}, "zero-point_change_eV": -0.02, "rates": {"100 °C": {"prefactor_THz": 13.0, "log10_of_the_rate_per_second": {"r²SCAN": 2.3, "HSE06": 1.5, "DD-PBE0": 1.3, "HISS": 0.1}, "range_in_decades": 2.3}, "250 °C": {"prefactor_THz": 13.0, "log10_of_the_rate_per_second": {"r²SCAN": 5.4, "HSE06": 4.8, "DD-PBE0": 4.7, "HISS": 3.8}, "range_in_decades": 1.6}, "400 °C": {"prefactor_THz": 13.0, "log10_of_the_rate_per_second": {"r²SCAN": 7.1, "HSE06": 6.6, "DD-PBE0": 6.6, "HISS": 5.9}, "range_in_decades": 1.3}}}], "notes": ["At the start, relaxing in HSE06 led to another structure, with a move of 0.5 Å, so that has no value."]}, {"charge": "0", "start": {"vacant_O_site_in_the_perfect_film": {"its_metals_(and_how_many_O_each_has)": "Ga at 1.90 Å (4 O), Zn at 1.97 Å (4 O), In at 2.11 Å (6 O), Zn at 2.12 Å (4 O)", "Bader_charge_e": -1.31, "electron's_potential_energy_over_the_mean_at_O_eV": -0.26}, "trapped_electrons": {"of_the_highest_filled_level": "Ga with 3 O has 16% (and gains 0.59 e), In with 5 O has 13% (and gains 0.52 e)", "closest_of_those_metals": "Ga–In at 2.71 Å, against 3.34 in the perfect film"}}, "search": "12 relaxations at neighbouring places, 18 NEBs and 24 saddles", "ionising": "It can give electrons to the conduction band. In r²SCAN the lowest such way found has its top 0.57 eV over the start. That is only an upper bound, and has no rate, since the band lies well over its true edge at this k-point.", "hops": "None with a converged saddle and its electrons trapped all the way was found within about 3.5 eV, which doesn't show that there is none."}], "note_on_the_runs": "A run of rough relaxations has up to four, with the time of all and the steps of the longest.", "run_times": ["rough r²SCAN relaxations of a search, in our DFT code, 6 runs (161 atoms): 293 to 442 s each on 8 vCPUs (AMD EPYC).", "rough r²SCAN bands, with their saddles and descents, in our DFT code, 51 runs (161 atoms): 117 to 2,010 s each on 8 vCPUs (AMD EPYC).", "r²SCAN saddle search and single point, in our DFT code, 4 runs (161 atoms): 242 to 494 s each on 8 vCPUs (AMD EPYC).", "single points in HSE06, DD-PBE0, HISS, with the search for lower states, in our DFT code, 6 runs (161 atoms): 37 to 55 s each on one H200.", "HSE06 saddle search and single point, in our DFT code, 3 runs (161 atoms): 26 to 32 s each on one H200.", "r²SCAN relaxation and single point, in our DFT code, 3 runs (161 atoms): 222 to 249 s each on 8 vCPUs (AMD EPYC).", "HSE06 relaxation and single point, in our DFT code, 3 runs (161 atoms): 20 to 31 s each on one H200.", "the whole cell's rough r²SCAN force constants, by finite differences, in our DFT code, 4 runs (161 atoms): 149 to 186 s each on one H200.", "the whole cell's rough r²SCAN force constants, by finite differences, in our DFT code, 2 runs (161 atoms): 178 to 190 s each on one H100.", "single points in r²SCAN, HSE06, DD-PBE0, HISS, with the search for lower states, in our DFT code, 4 runs (161 atoms): 42 to 46 s each on one H100."]}